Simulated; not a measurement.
{"step": "C2H5* → CH3* + CH2*", "face": "IrAl(110)", "method": "r²SCAN+rVV10 single points in two plane-wave PAW programs, our DFT code and VASP 6.6.1 (at 600 eV, mostly on its GW or hard potentials, with real-space projectors and from a rough start in RPBE), on a saddle and the minima on its two sides, as rev-vdW-DF2 made them from a learned potential's path. They share the slab of 64 atoms, the k-mesh and the smearing. Both values are without spin, so that they can be compared. rev-vdW-DF2 found no moment at the saddle, though r²SCAN may have a lower, magnetic state. The minima needn't be the lowest states of the reactants and products, and a star marks what is adsorbed. This tests the programs, and says nothing of the functional's own error.", "bonded": {"before": "C to 1 Ir", "top": "C to 1 Al and 2 Ir; C to 1 Ir", "after": "C to 1 Al and 2 Ir; H to 1 Al; C to 1 Al and 1 Ir"}, "top_above_the_minimum_before_it_eV": {"our DFT code": 1.506, "VASP": 1.503, "difference": "0.003 eV, 0.2% of their mean size"}, "top_above_the_minimum_after_it_eV": {"our DFT code": 1.098, "VASP": 1.1, "difference": "0.002 eV, 0.2% of their mean size"}, "run_times": ["r²SCAN+rVV10 single point on a slab in our DFT code, with a search for lower electronic states, 3 runs (71 atoms): 73 to 92 s each on 16 vCPUs (AMD EPYC)."]}